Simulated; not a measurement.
{"reaction": "Rh(C2H4)2(acac) + HI → RhH(C2H4)2(acac)I", "what": "Oxidative addition in the gas: the metal inserts into the I–H bond of HI.", "abbreviations": {"acac": "acetylacetonate, C5H7O2"}, "about": "One reaction of two uncharged molecules in the gas. The first is a precursor for atomic layer or chemical vapour deposition, a fragment of one or the product of its earlier exchanges, and the other a co-reactant, etchant, by-product or radical that it may meet. Such reactions run where doses overlap, and are only analogues of those on a surface. The reaction was listed by rule, so the same pair may react faster in another way, and its molecules may never have been made. Each is taken as a monomer, though some, such as BH3 and many of Al's, dimerise. Formulas show which atoms are joined, and no multiple bonds.", "method": {"program": "PySCF 2.15.1, in Gaussian basis sets with density fitting. Elements beyond Kr have scalar-relativistic core potentials, and lighter ones no relativity.", "search": "The learned potential OrbMol-v2 searched each molecule's shapes, conformers and spins. It sought the path from random guesses with the bonds half made, and by drawing the free molecules together, and followed each saddle down on both sides. Isomers of one complex are taken to interconvert freely.", "structures": "The lowest few forms of each molecule and the lowest path's saddles were relaxed in ωB97X-D3(BJ), in def2-TZVP with def2-SVP on C and H. So were that path's intermediates, and the reactants' complex and the deepest one where the potential binds them by over 34 kJ/mol, in one whole spin. That functional also gave the harmonic vibrations (by finite differences), the dipoles, the Mayer bond orders and the Hirshfeld charges, whose free atoms are spherical, spin-restricted Hartree–Fock ones.", "energies": "Single points on those structures in def2-TZVPD, with no counterpoise correction. ωB97M-V is the main method, and each molecule has the spin that is lowest in it. Open shells are unrestricted, and so is a singlet saddle, pair's complex or molecule with a partly filled d shell, where ωB97X-D3(BJ) finds that lower. Those states were tested for stability only in that functional, from which the others start. The d⁰ molecules of Cr, Ru and Os were tested too, unless a doubt says otherwise, but are taken as open shells only where all four functionals prefer that by 8 kJ/mol or more, since exact exchange favours it. Other singlet molecules are restricted and untested. r²SCAN has no exact exchange, and usually puts barriers too low. Spin–orbit coupling is left out, but for the levels of free O, OH and halogen atoms, which are from separate first-order PBE0 runs in our DFT code.", "thermal_terms": "Ideal gases at 1 bar, of rigid rotors with unscaled harmonic vibrations, each in one conformer. The entropy of modes under about 100 cm⁻¹ is damped by Grimme's formula. All the methods share these terms.", "rates": "Transition-state theory from the free reactants over each saddle, with Eckart's tunnelling. That is in series with their meeting, as hard spheres 5 Å across, and with the products' parting, by detailed balance with such a meeting (or for a single product, with its falling apart at kT/h). They're forward rates, in the limit of high pressure, with any complex in a steady state. An error of 10 kJ/mol changes one eightfold at 300 °C. The shared entropies' error can be tenfold too, and isn't in the spread."}, "known_errors": ["Against measurements on small molecules, ωB97M-V missed three of our five marks. Its reaction enthalpies are off by 7 kJ/mol on average (8%) in 27 cases with no transition metal, which passed, and by 20 (24%) in 14 with one, which missed. Its 16 rates of abstraction are off threefold on average, which passed. Its 12 other rates are off twentyfold, and their changes between like cases by 106%, which missed. The worst are its only two of transition metals: Ti(NMe2)4 with NH3 is ten million times too slow, for no known reason, and Fe(CO)4 with H2, which changes spin, 20,000 times too fast. Its 20 activation energies are off by 7 kJ/mol (42%), which missed. In that order CCSD(T), which lacks that Ti case, is off by 6%, 16%, elevenfold, eightfold and 21%. Four more cases have no calculated rate. Nearly all the rates are of silanes and germanes, and none is of Mo, W, Ru, Rh or Ir, nor of an exchange between centres, a silylation, an addition to an oxo or a transfer of O.", "In 47 random cases with a rate, most of them small, a separate search from other random starts gave one over ten times higher in 1 (2%), by 300,000 times, and over ten times lower in 2.", "DFT refines only the potential's lowest saddle for a stage, unless that fails. "], "molecules": {"Rh(C2H4)2(acac)": {"spin": "singlet", "charges_e": ["Rh +0.36"], "dipole_D": 1.29, "symmetry_number": 2}, "HI": {"spin": "singlet", "reacting_bonds": ["I–H 1.61 Å, order 0.99"], "charges_e": ["I -0.06"], "dipole_D": 0.51, "symmetry_number": 1}, "RhH(C2H4)2(acac)I": {"search": "This form is from a further search, which started from a like molecule's form. It's 8 kJ/mol under the first search's in ωB97M-V, from which the path was sought.", "spin": "singlet", "reacting_bonds": ["Rh–I 2.59 Å, order 0.97", "Rh–H 1.54 Å, order 0.76"], "charges_e": ["Rh +0.39"], "dipole_D": 5.55, "symmetry_number": 1}}, "the_parted_bond_in_the_product": "I–H 2.94 Å, order 0.00", "reaction_enthalpy_at_298_K_kJ_mol": {"ωB97M-V": -39.1, "PW6B95-D3(BJ)": -31.0, "PBE0-D3(BJ)": -34.6, "r²SCAN-D4": -40.7, "range": "9.7 kJ/mol, 27% of their mean size", "signs": "agree"}, "of_which_zero_point_kJ_mol": 10.1, "reaction_entropy_at_298_K_J_mol_K": -140.9, "ωB97M-V_reaction_free_energy_at_1_bar_kJ_mol": {"100 °C": 13.8, "200 °C": 28.3, "300 °C": 42.8, "400 °C": 57.2}, "paths": [{"whole_spin": "singlet", "tries": 224, "path": "The lowest found. A lower one may exist.", "stages": [{"saddle_between": "the reactants' complex and the product, by descents on the potential, whose saddle is like this one", "imaginary_mode_cm-1": "153i", "enthalpy_over_the_free_reactants_at_298_K_kJ_mol": {"ωB97M-V": 12.3, "PW6B95-D3(BJ)": 7.7, "PBE0-D3(BJ)": -2.4, "r²SCAN-D4": -16.2, "range": "28.5 kJ/mol, 295% of their mean size", "signs": "differ"}, "of_which_zero_point_kJ_mol": 6.2, "entropy_at_298_K_J_mol_K": -153.3, "parting": ["I–H 1.94 Å, order 0.41"], "forming": ["Rh–I 2.81 Å, order 0.64", "Rh–H 1.61 Å, order 0.52"], "charge_on_the_first_reactants_atoms_e": 0.17, "structure_Å": "Rh 0.00 0.00 0.00; C 0.17 -2.13 -0.51; H 0.75 -2.55 0.31; H 0.61 -2.23 -1.51; C -1.16 -1.82 -0.35; H -1.81 -1.69 -1.22; H -1.66 -1.98 0.61; C -0.70 0.78 -1.82; H -0.78 0.04 -2.62; H -0.14 1.68 -2.09; C -1.72 0.88 -0.84; H -2.61 0.24 -0.88; H -1.87 1.83 -0.33; C 1.07 3.73 1.82; H 0.31 4.36 1.34; H 1.22 4.05 2.86; H 2.01 3.86 1.27; C 0.66 2.28 1.72; O 0.37 1.92 0.53; C 0.64 1.49 2.88; H 0.94 1.99 3.80; C 0.23 0.14 2.98; C 0.21 -0.51 4.35; H 0.95 -1.32 4.35; H -0.77 -0.96 4.53; H 0.45 0.20 5.16; O -0.15 -0.60 2.03; I 2.80 -0.24 0.03; H 1.22 0.12 -1.04"}]}], "rates": {"°C": [100, 200, 300, 400], "log10_rate_constant_cm3_per_molecule_and_s": {"ωB97M-V": [-16.2, -15.7, -15.3, -15.0], "PW6B95-D3(BJ)": [-15.5, -15.1, -14.9, -14.7], "PBE0-D3(BJ)": [-14.1, -14.0, -14.0, -13.9], "r²SCAN-D4": [-12.2, -12.5, -12.7, -12.8], "range": [4.0, 3.2, 2.6, 2.2]}, "ωB97M-V_log10_chance_per_collision": [-6.5, -6.1, -5.8, -5.5], "ωB97M-V_limited_at_300_°C_by": "a saddle", "ωB97M-V_tunnelling_factor_at_the_highest_saddle": [1.0, 1.0, 1.0, 1.0]}, "doubts": ["A single product has to lose its energy in collisions, so at a reactor's low pressure the rate can be far lower, or the product may fall apart in another way.", "Some of these results are doubtful; see the notes after them."], "notes_on_the_results": {"doubts": ["In ωB97X-D3(BJ) RhH(C2H4)2(acac)I has a singlet form at least 41 kJ/mol lower, in which a new C–H bond has formed, so it may not last.", "On the potential the singlet saddle's descent towards the products stops in a strained form, about 21 kJ/mol over them. The way between the two wasn't sought, so the barrier may be higher."]}, "run_times": ["search over shapes, conformers and spins, with the learned potential OrbMol-v2, 2 runs (27 to 29 atoms): 146 to 230 s each on 16 vCPUs (AMD EPYC).", "ωB97X-D3(BJ) relaxations and vibrations, and single points in four functionals, in PySCF, 3 runs (27 to 29 atoms): 2,553 to 8,220 s each on 16 vCPUs (AMD EPYC, Intel Xeon).", "search over shapes, conformers and spins, with the learned potential OrbMol-v2 (2 atoms): 7 s on 4 vCPUs (Intel Xeon).", "ωB97X-D3(BJ) relaxations and vibrations, and single points in four functionals, in PySCF (2 atoms): 11 s on 4 vCPUs (AMD EPYC).", "search for a reaction's path, with the learned potential OrbMol-v2, 2 runs (29 atoms): 1,713 to 1,789 s each on 16 vCPUs (AMD EPYC).", "ωB97X-D3(BJ) saddle search and vibrations, and single points in four functionals, in PySCF (29 atoms): 4,441 s on 16 vCPUs (AMD EPYC)."]}